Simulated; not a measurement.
{"property": "nucleation of a metal on a surface: a small cluster, flat against heaped", "metal": "Ta", "atoms": 4, "substrate": "bare TaC(100)", "series": ["Ta clusters on bare TaC(100), by the number of atoms", "Clusters of 4 atoms on bare TaC(100), by the metal", "Clusters of 4 Ta atoms, by the substrate"], "slab": "The slab was cut from the bulk crystal, with 4 atomic layers. The lowest 2 are held at the bulk's places. Its cell has 104 atoms. ", "method": "Plane-wave PAW DFT, with a dipole correction, a 3×3 k-mesh and 0.15 eV of Gaussian smearing, from which the energies are extrapolated to none. r²SCAN+rVV10 (cutoff 450 eV) chose the structures. RPBE (420 eV) and PBEsol (420 eV) relaxed those again wherever they give a value, with no wider search. All are on r²SCAN+rVV10's lattice. In the DFT code each final energy had a search for lower electronic states with collinear spins, which doesn't try every magnetic order. There is no spin–orbit, zero-point or thermal term, and no vibrations were calculated. The free atom is in each method's lowest state, which needn't be the real atom's.", "search": "The learned potentials PET-MAD-S v1.6.0 and PET-OMat-S v1.0.0 (with D3) and a third one relaxed 450 random, grown and altered starts, and any that split or came within 4.3 Å of its periodic image was dropped. r²SCAN+rVV10 at 450 eV on a 2×2 k-mesh shifted off Γ began to relax 14 of their low structures, and went on with 3, of which 2 had the full settings. A potential also chose some of the relaxations' steps, but every structure here ends on DFT's own forces (at most 0.06 eV/Å, or 0.08 in the other relaxed methods).", "definitions": "A cluster is heaped if an atom sits on top of others, or stands over 1.2 Å above one and clearly further from the slab, so an upright one counts. Any other is called flat, and can be tilted, puckered or even three-dimensional. Either may be a saddle. One under which a bond of the slab has parted counts apart, as reacted. Reactions, alloying and defects weren't searched for. But for their difference, the energies are of the lower of flat and heaped, and a positive binding is a gain.", "known_errors": "This method missed our own marks against measurements. In r²SCAN+rVV10, dimers' binding on metals had a median error of 47% (0.09 eV; always guessing the measured median gives 34%), too strong in 6 of 14, with the right sign in 10 of 11 changes over 0.1 eV. Lone atoms' binding, nearly all on metals, had a median error of 26% (0.53 eV; always guessing the measured median gives 15%), too strong in 21 of 26, with the right sign in 48 of 62 changes over 0.1 eV. Whether the flat cluster of six is the lower gave the observed wetting in 50 of 59 pairs, and wrongly said 'wets' in 9 and 'does not wet' in 0, while guessing that metals alone are wetted gets 50. No nitride, silica or passivated face was among these. A search of twice the effort from another seed, on 25 random pairs of this sort, ended over 0.1 eV lower for 8 of 129 structures and as much higher for 1 (by at most 1.2 eV, or 11% of that one's binding against free atoms). It found 6 forms that the first hadn't, and missed 3. With a denser mesh (and a metal one layer thicker) or a wider sheet, the binding per atom of 12 clusters of four against free atoms moved by at most 0.09 eV (2%). Heaped less flat moved by at most 0.11 eV (10% of its mean size), but for one case whose new search missed the lowest heap, by 2.0 eV.", "doubts": ["Some of these results are doubtful; see the notes after them."], "energies_eV": {"heaped less flat, for the whole cluster (positive if flat is lower)": {"r²SCAN+rVV10": 3.16, "RPBE": 2.77, "PBEsol": 3.38}, "binding per atom, against lone adatoms": {"r²SCAN+rVV10": 1.73, "RPBE": 1.71, "PBEsol": 1.88}, "binding of the last atom, against a lone adatom": {"r²SCAN+rVV10": 3.41, "RPBE": 3.27, "PBEsol": 3.57}, "energy per atom over the bulk metal": {"r²SCAN+rVV10": 1.34, "RPBE": 1.28, "PBEsol": 1.27}, "binding per atom, against free atoms": {"r²SCAN+rVV10": 6.96, "RPBE": 6.2, "PBEsol": 7.66}, "binding against two clusters, of 2 and 2 atoms": {"r²SCAN+rVV10": 3.2, "RPBE": 2.96, "PBEsol": 3.17}}, "agreement_on_the_sign": {"heaped less flat, for the whole cluster (positive if flat is lower)": "all 3 methods agree", "binding per atom, against lone adatoms": "all 3 methods agree"}, "structures_in_r²SCAN+rVV10": {"surface_cell_ang": [[11.35, 0.0], [0.0, 11.35]], "flat": {"shape": "planar", "raised_atoms": 0, "distances_between_neighbours_ang": [2.62, 2.62, 2.63, 2.63, 3.13], "each_atom's_nearest_in_the_slab_ang": ["C 2.03", "C 2.15", "C 2.15", "C 2.03"], "heights_over_the_clean_slab's_highest_atom_but_H_ang": [1.93, 2.07, 2.07, 1.93], "largest_move_of_a_slab_atom_but_H_ang": 0.13, "bader_charge_e": 1.28, "atoms'_Hirshfeld_moments_muB": [-0.3, 0.0, 0.0, 0.3], "moment_of_the_cell_muB": 0.0, "work_function_eV": 3.51, "binding_within_the_cluster_lifted_off_and_frozen_eV": 12.82, "binding_of_that_frozen_cluster_to_the_slab_eV": 15.03, "distance_to_its_periodic_image_ang": 7.3, "atoms_from_its_middle_ang": ["Ta -2.06 -0.39 -0.07", "Ta 0.30 -1.54 0.07", "Ta -0.30 1.54 0.07", "Ta 2.06 0.39 -0.07"], "nearest_slab_atoms_ang": ["C 2.21 0.44 -2.10", "C -2.21 -0.44 -2.10", "C 0.43 -2.19 -1.97", "C -0.43 2.19 -1.97", "Ta 0.00 0.00 -2.17", "Ta -2.69 1.80 -2.09", "Ta 2.69 -1.80 -2.09", "Ta 1.80 2.70 -2.09", "Ta -1.80 -2.70 -2.09", "Ta 4.43 0.90 -2.15", "Ta -4.43 -0.90 -2.15"]}, "heaped": {"shape": "three-dimensional", "raised_atoms": 1, "distances_between_neighbours_ang": [2.61, 2.61, 2.62, 2.62, 2.77, 3.02], "each_atom's_nearest_in_the_slab_ang": ["C 2.06", "C 2.18", "C 2.18", "Ta 4.35"], "heights_over_the_clean_slab's_highest_atom_but_H_ang": [1.96, 2.09, 2.09, 4.17], "largest_move_of_a_slab_atom_but_H_ang": 0.13, "bader_charge_e": 1.07, "atoms'_Hirshfeld_moments_muB": [0.5, 0.6, 0.6, 1.8], "moment_of_the_cell_muB": 4.3, "work_function_eV": 3.56, "binding_within_the_cluster_lifted_off_and_frozen_eV": 14.86, "binding_of_that_frozen_cluster_to_the_slab_eV": 9.83, "distance_to_its_periodic_image_ang": 8.4, "atoms_from_its_middle_ang": ["Ta 1.46 0.29 -0.62", "Ta -0.93 1.36 -0.49", "Ta -0.35 -1.61 -0.49", "Ta -0.18 -0.04 1.59"], "nearest_slab_atoms_ang": ["C 1.52 0.30 -2.68", "C -1.15 2.05 -2.54", "C -0.29 -2.34 -2.55", "Ta -0.75 -0.15 -2.72", "Ta 1.96 -1.96 -2.65", "Ta 1.07 2.56 -2.66", "Ta 3.74 0.74 -2.72", "Ta -2.51 -2.79 -2.73", "Ta -3.38 1.61 -2.72"]}}, "lone_adatom": {"binding_against_the_free_atom_eV": {"r²SCAN+rVV10": 5.23, "RPBE": 4.49, "PBEsol": 5.78}, "in_r²SCAN+rVV10": {"each_atom's_nearest_in_the_slab_ang": ["C 1.92"], "heights_over_the_clean_slab's_highest_atom_but_H_ang": [1.8], "largest_move_of_a_slab_atom_but_H_ang": 0.13, "bader_charge_e": 0.35, "atoms'_Hirshfeld_moments_muB": [0.0], "moment_of_the_cell_muB": 0.0, "work_function_eV": 3.26}}, "free_atom's_unpaired_electrons": {"r²SCAN+rVV10": 3.0, "RPBE": 3.0, "PBEsol": 3.0}, "bulk_metal_cohesive_energy_eV": {"r²SCAN+rVV10": 8.31, "RPBE": 7.48, "PBEsol": 8.93}, "clean_slab_in_r²SCAN+rVV10": {"work_function_eV": 3.57}, "other_runs": "Those of the lone adatom, the clean slab and the other references are in this pair's record of two atoms, and each smaller cluster's in its own.", "notes_on_the_results": {"doubts": ["The lone adatom is only metastable. A separate search, in another cell, found one that stretches or opens a bond of the surface, and is more strongly bound by 0.16 eV in RPBE (4% of its binding).", "With 3 Ta a reacted structure lies lower in r²SCAN+rVV10, so the intact ones that the energies use are only metastable."]}, "run_times": ["relaxations with a learned potential, and not DFT, 5 runs (108 atoms): 1 to 10 s each on one shared H100.", "search for a cluster's structures on the learned potential PET-MAD-S v1.6.0 (108 atoms): 389 s on 8 vCPUs (AMD EPYC).", "search for a cluster's structures on the learned potential PET-OMat-S v1.0.0 (108 atoms): 429 s on 8 vCPUs (AMD EPYC).", "r²SCAN+rVV10 points of a first look at a cluster, in the DFT code, 5 runs (108 atoms): 192 to 309 s each on 8 vCPUs (AMD EPYC, Intel Xeon).", "r²SCAN+rVV10 points of a first look at a cluster (first steps chosen on PET-OMat-S v1.0.0, corrected to them), in the DFT code, 6 runs (108 atoms): 192 to 665 s each on 8 vCPUs (AMD EPYC, AMD EPYC 9755, Intel Xeon).", "r²SCAN+rVV10 points of a first look at a cluster (first steps chosen on PET-MAD-S v1.6.0, corrected to them), in the DFT code, 3 runs (108 atoms): 217 to 559 s each on 8 vCPUs (Intel Xeon).", "r²SCAN+rVV10 points that relax a cluster (first steps chosen on PET-MAD-S v1.6.0, corrected to them), in the DFT code, 2 runs (108 atoms): 176 to 524 s each on 8 vCPUs (Intel Xeon).", "r²SCAN+rVV10 points that relax a cluster (first steps chosen on PET-OMat-S v1.0.0, corrected to them), in the DFT code (108 atoms): 1,364 s on 8 vCPUs (Intel Xeon).", "r²SCAN+rVV10 points that relax a cluster, with the search for lower states (first steps chosen on PET-MAD-S v1.6.0, corrected to them), in the DFT code, 2 runs (108 atoms): 2,322 to 8,456 s each on 32 vCPUs (AMD EPYC, Intel Xeon).", "RPBE points that relax a cluster, with the search for lower states (first steps chosen on PET-MAD-S v1.6.0, corrected to them), in the DFT code, 2 runs (108 atoms): 505 to 766 s each on 32 vCPUs (AMD EPYC).", "PBEsol points that relax a cluster, with the search for lower states (first steps chosen on PET-MAD-S v1.6.0, corrected to them), in the DFT code, 2 runs (108 atoms): 415 to 656 s each on 32 vCPUs (AMD EPYC, Intel Xeon).", "r²SCAN+rVV10 single points of a cluster lifted off its slab, with the search for lower states, in the DFT code, 2 runs (4 atoms): 81 to 264 s each on 8 vCPUs (Intel Xeon)."]}